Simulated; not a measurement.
{"series": "Thermal ALD from [CuCl]3 and AlH(CH3)2", "what_changes": "the film or its face", "about": "These values are gathered from the members' own records, and the series may have further members that aren't given here. A pair of members is compared in the methods that have both. The methods disagree on it if two put it in opposite orders, each by more than any stated margin, and it's otherwise too close to tell if one is within that margin. Signs are counted likewise. A percentage is null where the mean size is within the margin. Agreement between methods doesn't show that they're right.", "quantities": [{"quantity": "the lowest temperature at which the film grows, limited or not, in K", "methods_and_checks": ["Our own mean-field simulations of thermal ALD on one face of the film, every 25 °C from 50 to 650 °C, with rate constants from plane-wave DFT: rev-vdW-DF2's structures and vibrations, and each functional's single points. Doses are 10 Pa of the precursor for 2 s and 100 Pa of each co-reactant for 10 s. optB88-vdW is close kin to rev-vdW-DF2, and RPBE has no dispersion, which can give a molecule a false barrier to landing. The model has only the film's own surface and buries free carbon only where a quantity says so, so it can miss the decomposition that ends a real window. It assumes that by-products never return, so that an uphill cycle can run, that a dose of Si or B limits itself, and that just one layer of a compound film can react in a cycle, and mixes freely. It also assumes that H and a co-reactant's own species don't crowd the precursor's, though in DFT's layers they do. Many windows rest on that, so a note gives rev-vdW-DF2's value with shared crowding where it differs. Each cycle has its own list of steps, whose choice can change a carbon-bearing precursor's growth hundreds of times, and decide whether there is any. A full layer can jam, since a step's products need their whole size in it, which can give a false lack of growth. Growth can be very sensitive to those sizes: making one residue 7% smaller cut one cycle's a hundredfold, and giving fragments that differ only in H their own sizes, in place of one, moved some onsets by over 200 K, in several functionals alike. Growth counts as the film's where it's near its composition, the precursor doesn't go on depositing with its residues, and no one foreign solid stays favoured, with over one atom a nm² of its foreign elements on the face, through all the doses (in unlimited growth, the precursor's) of the last cycle, or of most of the last ones where they swing. One usually is after some dose, so a real film may be impure. Growth doesn't count as self-limited where a longer dose of the precursor, or of a co-reactant with Al or Zn, was found to raise the deposit steeply, to several layers. All four functionals put every checked deposition from a halide, a carbonyl or RuO4 too far uphill, by about half of its enthalpy's mean size, so a lack of growth, or etching, may be false even where they agree. This model missed our pass mark against published processes (70% of each outcome right, and temperatures within 50 K, better than guessing their median and 75% in order). So did an earlier version, whose cases guided its changes. It ran at its own doses, on flat faces, and is fitted to no case, but wasn't built blind to any. Growth counted, self-limited or not, at any temperature that the paper tried, unless one foreign solid stayed favoured. The figures are rev-vdW-DF2's. Its new cases are too few for a pass. Of 6 processes that grew the metal, it grew it in 3, but all of those are just old cases with one more dose. In 6 that grew an oxide or a nitride, it grew no metal, but nothing else either. For 7 precursors, its temperatures of decomposition were a mean 219 K from the published ones (42% of the absolute temperature; +162 K with its sign), or 120 K (23%; +40 K) if their carbon can become graphite, against 85 K for guessing their median. Many of the published ones are only upper bounds, and one is disputed. On the old cases, which are no test of the changes, it grew the metal in 19 of the 24 that did (RPBE in 4, and rev-vdW-DF2 in 2 if every adsorbate crowds every other), and wrongly in 3 of the 11 that didn't. It was off by 78 K (16%; +58 K) in 18 lowest reported temperatures of growth, against 47 K for guessing, and by 267 K (50%; +255 K) in 8 of decomposition, or 126 K (24%; +37 K) with graphite, against 86 K. Temperatures outside 50 to 650 °C count as those ends, and without graphite 9 of the 15 precursors didn't decompose below 650 °C. Most of the processes that grew the metal burn the ligands of Ru, Rh or Ir, and none confirms the model's growth from a chloride, or of a silicide or an aluminide. The model also missed our pass mark on published processes for Co, Cu, Ni, Pt, W and four nitrides, with no silicide or aluminide among them. They were listed beforehand, but the model was then changed after runs on closely related cycles, and a few weren't calculated. In rev-vdW-DF2 it grew the metal in 13 of 15 that did (7 if every adsorbate crowds every other, and 4 in RPBE), though two of those were only a Cu precursor's own decomposition. The count stayed at 13 until more of nitrogen's steps were added, which made it 14, but that came after these results had been seen, so the gain is no test. It grew the metal in just 2 of 12 more that had been set aside as poorer tests. It grew a conducting nitride in 2 of 10 that did, and only from 450 °C. Of 28 that gave an oxide, another nitride or nothing, it wrongly grew the conductor in 11 (4 with that crowding), and nothing in 14. With O₂ or O₃ as the only co-reactant, all 12 processes of Co, Cu, Ni and W really gave oxides, but it gave the metal in 7. It was off by a mean 122 K (23% of the absolute temperature; +89 K with its sign) in 11 lowest reported temperatures of growth, most of all on the nitrides, against 79 K for guessing their median. In 11 temperatures of decomposition, many only bounds and none on Cu or Ni, it was off by 264 K (51%; +264 K), or 135 K (26%; +84 K) with graphite, against 66 K. Those figures count as 650 °C the 2 that didn't grow below that, and the 7 that didn't decompose (1 with graphite)."], "members": [{"member": "η₂-CuAl(001)", "note": "With shared crowding, 423 K. For this halide the functionals may err downhill. rev-vdW-DF2's enthalpy of 1/4 [CuCl]4(g) → Cu(s) + 1/2 Cl2(g) at 25 °C is 0.72 eV, 28% under ωB97M-V's 1.00 (which uses the metal's measured sublimation), and optB88-vdW's is near it. So their growth, above all by the precursor alone, may be false or begin too cold. Any metal from the precursor by itself grows at this compound face's rates, though it would soon cover the face, so such growth may be false. AlCl3 leaves as fast as its vapour pressure in the model allows at 75 °C in optB88-vdW. That rate is an upper bound, and the pressure can be several powers of ten off, so any etching, onset or end of growth there is unsure. In rev-vdW-DF2 CuCl's dose is over 10,000 times its vapour pressure at 50 °C, so it would probably just condense there. The model doesn't let it, so any growth there may be false. In rev-vdW-DF2 at 50 to 400 °C a dose converts or removes nearly all of the main solid in the one layer within reach, so with a deeper reach it might go on. Near or below the simulated amounts of Cl*, DFT's layers rebuild the face or react, so their saturation is unsure, and a real face may go on reacting.", "rev-vdW-DF2": 348.0, "r²SCAN+rVV10": 423.0, "optB88-vdW": 373.0, "RPBE": 348.0}, {"member": "θ-CuAl₂(001)", "note": "None up to 923 K in rev-vdW-DF2 and r²SCAN+rVV10. With shared crowding, 348 K. The cycles already deposit from 323 K in rev-vdW-DF2 (solid AlCl3), and only the favouring of that solid keeps this from counting. How much of it would form wasn't calculated. For this halide the functionals may err downhill. rev-vdW-DF2's enthalpy of 1/4 [CuCl]4(g) → Cu(s) + 1/2 Cl2(g) at 25 °C is 0.72 eV, 28% under ωB97M-V's 1.00 (which uses the metal's measured sublimation), and optB88-vdW's is near it. So their growth, above all by the precursor alone, may be false or begin too cold. Any metal from the precursor by itself grows at this compound face's rates, though it would soon cover the face, so such growth may be false. AlCl3 leaves as fast as its vapour pressure in the model allows at 50 °C in rev-vdW-DF2; 75 to 100 °C in r²SCAN+rVV10; 75 °C in optB88-vdW. That rate is an upper bound, and the pressure can be several powers of ten off, so any etching, onset or end of growth there is unsure. In rev-vdW-DF2 CuCl's dose is over 10,000 times its vapour pressure at 50 °C, so it would probably just condense there. The model doesn't let it, so any growth there may be false. In rev-vdW-DF2 at 50 to 400 °C a dose converts or removes nearly all of the main solid in the one layer within reach, so with a deeper reach it might go on. Near or below the simulated amounts of Cu*, CH3*, CH* and Cl*, DFT's layers rebuild the face or react, so their saturation is unsure, and a real face may go on reacting.", "optB88-vdW": 373.0, "RPBE": 398.0}, {"member": "θ-CuAl₂(101)", "note": "None up to 923 K in r²SCAN+rVV10. The cycles already deposit from 323 K in r²SCAN+rVV10 (solid AlCl3), and only the favouring of that solid keeps this from counting. How much of it would form wasn't calculated. For this halide the functionals may err downhill. rev-vdW-DF2's enthalpy of 1/4 [CuCl]4(g) → Cu(s) + 1/2 Cl2(g) at 25 °C is 0.72 eV, 28% under ωB97M-V's 1.00 (which uses the metal's measured sublimation), and optB88-vdW's is near it. So their growth, above all by the precursor alone, may be false or begin too cold. Any metal from the precursor by itself grows at this compound face's rates, though it would soon cover the face, so such growth may be false. AlCl3 leaves as fast as its vapour pressure in the model allows at 50 °C in rev-vdW-DF2; 50 to 100 °C in r²SCAN+rVV10; 50 °C in optB88-vdW. That rate is an upper bound, and the pressure can be several powers of ten off, so any etching, onset or end of growth there is unsure. In rev-vdW-DF2 CuCl's dose is over 10,000 times its vapour pressure at 50 °C, so it would probably just condense there. The model doesn't let it, so any growth there may be false. In rev-vdW-DF2 at 50 to 400 °C a dose converts or removes nearly all of the main solid in the one layer within reach, so with a deeper reach it might go on. Near or below the simulated amounts of Cu* and Cl*, DFT's layers rebuild the face or react, so their saturation is unsure, and a real face may go on reacting.", "rev-vdW-DF2": 348.0, "optB88-vdW": 373.0, "RPBE": 423.0}], "agreement": {"margin": 25.0, "all methods but RPBE": {"on_each_member's_sign": {"agree": 2, "disagree": 0}, "on_each_pair's_order": {"agree": 0, "disagree": 0, "too_close_to_tell": 1}}, "all methods": {"on_each_member's_sign": {"agree": 3, "disagree": 0}, "on_each_pair's_order": {"agree": 0, "disagree": 0, "too_close_to_tell": 3}}, "rev-vdW-DF2 against optB88-vdW": {"on_each_member's_sign": {"agree": 2, "disagree": 0}, "on_each_pair's_order": {"agree": 0, "disagree": 0, "too_close_to_tell": 1}, "mean_difference": -25.0, "mean_absolute_difference_as_percent_of_the_mean_size": 6.7, "mean_absolute_difference_in_changes_between_members_as_percent_of_their_mean_size": null}, "RPBE against optB88-vdW": {"on_each_member's_sign": {"agree": 3, "disagree": 0}, "on_each_pair's_order": {"agree": 0, "disagree": 0, "too_close_to_tell": 3}, "mean_difference": 16.7, "mean_absolute_difference_as_percent_of_the_mean_size": 8.9, "mean_absolute_difference_in_changes_between_members_as_percent_of_their_mean_size": null}}}, {"quantity": "the lowest temperature at which the precursor by itself goes on depositing its metal, or a carbide, nitride, oxide or phosphide of it, in K", "methods_and_checks": ["Our own mean-field simulations of thermal ALD on one face of the film, every 25 °C from 50 to 650 °C, with rate constants from plane-wave DFT: rev-vdW-DF2's structures and vibrations, and each functional's single points. Doses are 10 Pa of the precursor for 2 s and 100 Pa of each co-reactant for 10 s. optB88-vdW is close kin to rev-vdW-DF2, and RPBE has no dispersion, which can give a molecule a false barrier to landing. The model has only the film's own surface and buries free carbon only where a quantity says so, so it can miss the decomposition that ends a real window. It assumes that by-products never return, so that an uphill cycle can run, that a dose of Si or B limits itself, and that just one layer of a compound film can react in a cycle, and mixes freely. It also assumes that H and a co-reactant's own species don't crowd the precursor's, though in DFT's layers they do. Many windows rest on that, so a note gives rev-vdW-DF2's value with shared crowding where it differs. Each cycle has its own list of steps, whose choice can change a carbon-bearing precursor's growth hundreds of times, and decide whether there is any. A full layer can jam, since a step's products need their whole size in it, which can give a false lack of growth. Growth can be very sensitive to those sizes: making one residue 7% smaller cut one cycle's a hundredfold, and giving fragments that differ only in H their own sizes, in place of one, moved some onsets by over 200 K, in several functionals alike. Growth counts as the film's where it's near its composition, the precursor doesn't go on depositing with its residues, and no one foreign solid stays favoured, with over one atom a nm² of its foreign elements on the face, through all the doses (in unlimited growth, the precursor's) of the last cycle, or of most of the last ones where they swing. One usually is after some dose, so a real film may be impure. Growth doesn't count as self-limited where a longer dose of the precursor, or of a co-reactant with Al or Zn, was found to raise the deposit steeply, to several layers. All four functionals put every checked deposition from a halide, a carbonyl or RuO4 too far uphill, by about half of its enthalpy's mean size, so a lack of growth, or etching, may be false even where they agree. This model missed our pass mark against published processes (70% of each outcome right, and temperatures within 50 K, better than guessing their median and 75% in order). So did an earlier version, whose cases guided its changes. It ran at its own doses, on flat faces, and is fitted to no case, but wasn't built blind to any. Growth counted, self-limited or not, at any temperature that the paper tried, unless one foreign solid stayed favoured. The figures are rev-vdW-DF2's. Its new cases are too few for a pass. Of 6 processes that grew the metal, it grew it in 3, but all of those are just old cases with one more dose. In 6 that grew an oxide or a nitride, it grew no metal, but nothing else either. For 7 precursors, its temperatures of decomposition were a mean 219 K from the published ones (42% of the absolute temperature; +162 K with its sign), or 120 K (23%; +40 K) if their carbon can become graphite, against 85 K for guessing their median. Many of the published ones are only upper bounds, and one is disputed. On the old cases, which are no test of the changes, it grew the metal in 19 of the 24 that did (RPBE in 4, and rev-vdW-DF2 in 2 if every adsorbate crowds every other), and wrongly in 3 of the 11 that didn't. It was off by 78 K (16%; +58 K) in 18 lowest reported temperatures of growth, against 47 K for guessing, and by 267 K (50%; +255 K) in 8 of decomposition, or 126 K (24%; +37 K) with graphite, against 86 K. Temperatures outside 50 to 650 °C count as those ends, and without graphite 9 of the 15 precursors didn't decompose below 650 °C. Most of the processes that grew the metal burn the ligands of Ru, Rh or Ir, and none confirms the model's growth from a chloride, or of a silicide or an aluminide. The model also missed our pass mark on published processes for Co, Cu, Ni, Pt, W and four nitrides, with no silicide or aluminide among them. They were listed beforehand, but the model was then changed after runs on closely related cycles, and a few weren't calculated. In rev-vdW-DF2 it grew the metal in 13 of 15 that did (7 if every adsorbate crowds every other, and 4 in RPBE), though two of those were only a Cu precursor's own decomposition. The count stayed at 13 until more of nitrogen's steps were added, which made it 14, but that came after these results had been seen, so the gain is no test. It grew the metal in just 2 of 12 more that had been set aside as poorer tests. It grew a conducting nitride in 2 of 10 that did, and only from 450 °C. Of 28 that gave an oxide, another nitride or nothing, it wrongly grew the conductor in 11 (4 with that crowding), and nothing in 14. With O₂ or O₃ as the only co-reactant, all 12 processes of Co, Cu, Ni and W really gave oxides, but it gave the metal in 7. It was off by a mean 122 K (23% of the absolute temperature; +89 K with its sign) in 11 lowest reported temperatures of growth, most of all on the nitrides, against 79 K for guessing their median. In 11 temperatures of decomposition, many only bounds and none on Cu or Ni, it was off by 264 K (51%; +264 K), or 135 K (26%; +84 K) with graphite, against 66 K. Those figures count as 650 °C the 2 that didn't grow below that, and the 7 that didn't decompose (1 with graphite)."], "members": [{"member": "η₂-CuAl(001)", "note": "None up to 923 K in RPBE. For this halide the functionals may err downhill. rev-vdW-DF2's enthalpy of 1/4 [CuCl]4(g) → Cu(s) + 1/2 Cl2(g) at 25 °C is 0.72 eV, 28% under ωB97M-V's 1.00 (which uses the metal's measured sublimation), and optB88-vdW's is near it. So their growth, above all by the precursor alone, may be false or begin too cold. Any metal from the precursor by itself grows at this compound face's rates, though it would soon cover the face, so such growth may be false. In rev-vdW-DF2 CuCl's dose is over 10,000 times its vapour pressure at 50 °C, so it would probably just condense there. The model doesn't let it, so any growth there may be false. Near or below the simulated amounts of Cl*, DFT's layers rebuild the face or react, so their saturation is unsure, and a real face may go on reacting.", "rev-vdW-DF2": 748.0, "r²SCAN+rVV10": 798.0, "optB88-vdW": 798.0}, {"member": "θ-CuAl₂(001)", "note": "None up to 923 K in RPBE. For this halide the functionals may err downhill. rev-vdW-DF2's enthalpy of 1/4 [CuCl]4(g) → Cu(s) + 1/2 Cl2(g) at 25 °C is 0.72 eV, 28% under ωB97M-V's 1.00 (which uses the metal's measured sublimation), and optB88-vdW's is near it. So their growth, above all by the precursor alone, may be false or begin too cold. Any metal from the precursor by itself grows at this compound face's rates, though it would soon cover the face, so such growth may be false. In rev-vdW-DF2 CuCl's dose is over 10,000 times its vapour pressure at 50 °C, so it would probably just condense there. The model doesn't let it, so any growth there may be false. Near or below the simulated amounts of Cu* and Cl*, DFT's layers rebuild the face or react, so their saturation is unsure, and a real face may go on reacting.", "rev-vdW-DF2": 748.0, "r²SCAN+rVV10": 798.0, "optB88-vdW": 798.0}, {"member": "θ-CuAl₂(101)", "note": "None up to 923 K in RPBE. For this halide the functionals may err downhill. rev-vdW-DF2's enthalpy of 1/4 [CuCl]4(g) → Cu(s) + 1/2 Cl2(g) at 25 °C is 0.72 eV, 28% under ωB97M-V's 1.00 (which uses the metal's measured sublimation), and optB88-vdW's is near it. So their growth, above all by the precursor alone, may be false or begin too cold. Any metal from the precursor by itself grows at this compound face's rates, though it would soon cover the face, so such growth may be false. In rev-vdW-DF2 CuCl's dose is over 10,000 times its vapour pressure at 50 °C, so it would probably just condense there. The model doesn't let it, so any growth there may be false. Near or below the simulated amounts of Cu* and Cl*, DFT's layers rebuild the face or react, so their saturation is unsure, and a real face may go on reacting.", "rev-vdW-DF2": 748.0, "r²SCAN+rVV10": 798.0, "optB88-vdW": 798.0}], "agreement": {"margin": 25.0, "all methods": {"on_each_member's_sign": {"agree": 3, "disagree": 0}, "on_each_pair's_order": {"agree": 0, "disagree": 0, "too_close_to_tell": 3}}, "r²SCAN+rVV10 against rev-vdW-DF2": {"on_each_member's_sign": {"agree": 3, "disagree": 0}, "on_each_pair's_order": {"agree": 0, "disagree": 0, "too_close_to_tell": 3}, "mean_difference": 50.0, "mean_absolute_difference_as_percent_of_the_mean_size": 6.7, "mean_absolute_difference_in_changes_between_members_as_percent_of_their_mean_size": null}, "optB88-vdW against rev-vdW-DF2": {"on_each_member's_sign": {"agree": 3, "disagree": 0}, "on_each_pair's_order": {"agree": 0, "disagree": 0, "too_close_to_tell": 3}, "mean_difference": 50.0, "mean_absolute_difference_as_percent_of_the_mean_size": 6.7, "mean_absolute_difference_in_changes_between_members_as_percent_of_their_mean_size": null}}}, {"quantity": "the width of the film's window of self-limited growth up to 400 °C, in K (25 for each temperature in it)", "methods_and_checks": ["Our own mean-field simulations of thermal ALD on one face of the film, every 25 °C from 50 to 650 °C, with rate constants from plane-wave DFT: rev-vdW-DF2's structures and vibrations, and each functional's single points. Doses are 10 Pa of the precursor for 2 s and 100 Pa of each co-reactant for 10 s. optB88-vdW is close kin to rev-vdW-DF2, and RPBE has no dispersion, which can give a molecule a false barrier to landing. The model has only the film's own surface and buries free carbon only where a quantity says so, so it can miss the decomposition that ends a real window. It assumes that by-products never return, so that an uphill cycle can run, that a dose of Si or B limits itself, and that just one layer of a compound film can react in a cycle, and mixes freely. It also assumes that H and a co-reactant's own species don't crowd the precursor's, though in DFT's layers they do. Many windows rest on that, so a note gives rev-vdW-DF2's value with shared crowding where it differs. Each cycle has its own list of steps, whose choice can change a carbon-bearing precursor's growth hundreds of times, and decide whether there is any. A full layer can jam, since a step's products need their whole size in it, which can give a false lack of growth. Growth can be very sensitive to those sizes: making one residue 7% smaller cut one cycle's a hundredfold, and giving fragments that differ only in H their own sizes, in place of one, moved some onsets by over 200 K, in several functionals alike. Growth counts as the film's where it's near its composition, the precursor doesn't go on depositing with its residues, and no one foreign solid stays favoured, with over one atom a nm² of its foreign elements on the face, through all the doses (in unlimited growth, the precursor's) of the last cycle, or of most of the last ones where they swing. One usually is after some dose, so a real film may be impure. Growth doesn't count as self-limited where a longer dose of the precursor, or of a co-reactant with Al or Zn, was found to raise the deposit steeply, to several layers. All four functionals put every checked deposition from a halide, a carbonyl or RuO4 too far uphill, by about half of its enthalpy's mean size, so a lack of growth, or etching, may be false even where they agree. This model missed our pass mark against published processes (70% of each outcome right, and temperatures within 50 K, better than guessing their median and 75% in order). So did an earlier version, whose cases guided its changes. It ran at its own doses, on flat faces, and is fitted to no case, but wasn't built blind to any. Growth counted, self-limited or not, at any temperature that the paper tried, unless one foreign solid stayed favoured. The figures are rev-vdW-DF2's. Its new cases are too few for a pass. Of 6 processes that grew the metal, it grew it in 3, but all of those are just old cases with one more dose. In 6 that grew an oxide or a nitride, it grew no metal, but nothing else either. For 7 precursors, its temperatures of decomposition were a mean 219 K from the published ones (42% of the absolute temperature; +162 K with its sign), or 120 K (23%; +40 K) if their carbon can become graphite, against 85 K for guessing their median. Many of the published ones are only upper bounds, and one is disputed. On the old cases, which are no test of the changes, it grew the metal in 19 of the 24 that did (RPBE in 4, and rev-vdW-DF2 in 2 if every adsorbate crowds every other), and wrongly in 3 of the 11 that didn't. It was off by 78 K (16%; +58 K) in 18 lowest reported temperatures of growth, against 47 K for guessing, and by 267 K (50%; +255 K) in 8 of decomposition, or 126 K (24%; +37 K) with graphite, against 86 K. Temperatures outside 50 to 650 °C count as those ends, and without graphite 9 of the 15 precursors didn't decompose below 650 °C. Most of the processes that grew the metal burn the ligands of Ru, Rh or Ir, and none confirms the model's growth from a chloride, or of a silicide or an aluminide. The model also missed our pass mark on published processes for Co, Cu, Ni, Pt, W and four nitrides, with no silicide or aluminide among them. They were listed beforehand, but the model was then changed after runs on closely related cycles, and a few weren't calculated. In rev-vdW-DF2 it grew the metal in 13 of 15 that did (7 if every adsorbate crowds every other, and 4 in RPBE), though two of those were only a Cu precursor's own decomposition. The count stayed at 13 until more of nitrogen's steps were added, which made it 14, but that came after these results had been seen, so the gain is no test. It grew the metal in just 2 of 12 more that had been set aside as poorer tests. It grew a conducting nitride in 2 of 10 that did, and only from 450 °C. Of 28 that gave an oxide, another nitride or nothing, it wrongly grew the conductor in 11 (4 with that crowding), and nothing in 14. With O₂ or O₃ as the only co-reactant, all 12 processes of Co, Cu, Ni and W really gave oxides, but it gave the metal in 7. It was off by a mean 122 K (23% of the absolute temperature; +89 K with its sign) in 11 lowest reported temperatures of growth, most of all on the nitrides, against 79 K for guessing their median. In 11 temperatures of decomposition, many only bounds and none on Cu or Ni, it was off by 264 K (51%; +264 K), or 135 K (26%; +84 K) with graphite, against 66 K. Those figures count as 650 °C the 2 that didn't grow below that, and the 7 that didn't decompose (1 with graphite)."], "members": [{"member": "η₂-CuAl(001)", "note": "With shared crowding, 50 K. For this halide the functionals may err downhill. rev-vdW-DF2's enthalpy of 1/4 [CuCl]4(g) → Cu(s) + 1/2 Cl2(g) at 25 °C is 0.72 eV, 28% under ωB97M-V's 1.00 (which uses the metal's measured sublimation), and optB88-vdW's is near it. So their growth, above all by the precursor alone, may be false or begin too cold. Any metal from the precursor by itself grows at this compound face's rates, though it would soon cover the face, so such growth may be false. AlCl3 leaves as fast as its vapour pressure in the model allows at 75 °C in optB88-vdW. That rate is an upper bound, and the pressure can be several powers of ten off, so any etching, onset or end of growth there is unsure. In rev-vdW-DF2 CuCl's dose is over 10,000 times its vapour pressure at 50 °C, so it would probably just condense there. The model doesn't let it, so any growth there may be false. In rev-vdW-DF2 at 50 to 400 °C a dose converts or removes nearly all of the main solid in the one layer within reach, so with a deeper reach it might go on. Near or below the simulated amounts of Cl*, DFT's layers rebuild the face or react, so their saturation is unsure, and a real face may go on reacting.", "rev-vdW-DF2": 0.0, "r²SCAN+rVV10": 0.0, "optB88-vdW": 0.0, "RPBE": 0.0}, {"member": "θ-CuAl₂(001)", "note": "For this halide the functionals may err downhill. rev-vdW-DF2's enthalpy of 1/4 [CuCl]4(g) → Cu(s) + 1/2 Cl2(g) at 25 °C is 0.72 eV, 28% under ωB97M-V's 1.00 (which uses the metal's measured sublimation), and optB88-vdW's is near it. So their growth, above all by the precursor alone, may be false or begin too cold. Any metal from the precursor by itself grows at this compound face's rates, though it would soon cover the face, so such growth may be false. AlCl3 leaves as fast as its vapour pressure in the model allows at 50 °C in rev-vdW-DF2; 75 to 100 °C in r²SCAN+rVV10; 75 °C in optB88-vdW. That rate is an upper bound, and the pressure can be several powers of ten off, so any etching, onset or end of growth there is unsure. In rev-vdW-DF2 CuCl's dose is over 10,000 times its vapour pressure at 50 °C, so it would probably just condense there. The model doesn't let it, so any growth there may be false. In rev-vdW-DF2 at 50 to 400 °C a dose converts or removes nearly all of the main solid in the one layer within reach, so with a deeper reach it might go on. Near or below the simulated amounts of Cu*, CH3*, CH* and Cl*, DFT's layers rebuild the face or react, so their saturation is unsure, and a real face may go on reacting.", "rev-vdW-DF2": 0.0, "r²SCAN+rVV10": 0.0, "optB88-vdW": 0.0, "RPBE": 0.0}, {"member": "θ-CuAl₂(101)", "note": "For this halide the functionals may err downhill. rev-vdW-DF2's enthalpy of 1/4 [CuCl]4(g) → Cu(s) + 1/2 Cl2(g) at 25 °C is 0.72 eV, 28% under ωB97M-V's 1.00 (which uses the metal's measured sublimation), and optB88-vdW's is near it. So their growth, above all by the precursor alone, may be false or begin too cold. Any metal from the precursor by itself grows at this compound face's rates, though it would soon cover the face, so such growth may be false. AlCl3 leaves as fast as its vapour pressure in the model allows at 50 °C in rev-vdW-DF2; 50 to 100 °C in r²SCAN+rVV10; 50 °C in optB88-vdW. That rate is an upper bound, and the pressure can be several powers of ten off, so any etching, onset or end of growth there is unsure. In rev-vdW-DF2 CuCl's dose is over 10,000 times its vapour pressure at 50 °C, so it would probably just condense there. The model doesn't let it, so any growth there may be false. In rev-vdW-DF2 at 50 to 400 °C a dose converts or removes nearly all of the main solid in the one layer within reach, so with a deeper reach it might go on. Near or below the simulated amounts of Cu* and Cl*, DFT's layers rebuild the face or react, so their saturation is unsure, and a real face may go on reacting.", "rev-vdW-DF2": 0.0, "r²SCAN+rVV10": 0.0, "optB88-vdW": 0.0, "RPBE": 0.0}], "agreement": {"margin": 25.0, "all methods but RPBE": {"on_each_member's_sign": {"agree": 0, "disagree": 0, "too_close_to_tell": 3}, "on_each_pair's_order": {"agree": 0, "disagree": 0, "too_close_to_tell": 3}}, "all methods": {"on_each_member's_sign": {"agree": 0, "disagree": 0, "too_close_to_tell": 3}, "on_each_pair's_order": {"agree": 0, "disagree": 0, "too_close_to_tell": 3}}, "r²SCAN+rVV10 against rev-vdW-DF2": {"on_each_member's_sign": {"agree": 0, "disagree": 0, "too_close_to_tell": 3}, "on_each_pair's_order": {"agree": 0, "disagree": 0, "too_close_to_tell": 3}, "mean_difference": 0.0, "mean_absolute_difference_as_percent_of_the_mean_size": null, "mean_absolute_difference_in_changes_between_members_as_percent_of_their_mean_size": null}, "optB88-vdW against rev-vdW-DF2": {"on_each_member's_sign": {"agree": 0, "disagree": 0, "too_close_to_tell": 3}, "on_each_pair's_order": {"agree": 0, "disagree": 0, "too_close_to_tell": 3}, "mean_difference": 0.0, "mean_absolute_difference_as_percent_of_the_mean_size": null, "mean_absolute_difference_in_changes_between_members_as_percent_of_their_mean_size": null}, "RPBE against rev-vdW-DF2": {"on_each_member's_sign": {"agree": 0, "disagree": 0, "too_close_to_tell": 3}, "on_each_pair's_order": {"agree": 0, "disagree": 0, "too_close_to_tell": 3}, "mean_difference": 0.0, "mean_absolute_difference_as_percent_of_the_mean_size": null, "mean_absolute_difference_in_changes_between_members_as_percent_of_their_mean_size": null}}}]}